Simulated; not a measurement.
{"material": "Fm-3m GeTe(100) on Fm-3m K₂Te(111)", "family": "junctions of semiconductors and insulators", "design": {"substrate": "K2Te", "film": "GeTe Fm-3m", "fit": 1}, "method": "One abrupt interface between two stoichiometric slabs in vacuum, at 0 K, with the film strained to the substrate. Indices are on the axes of each space group's standard setting. Each crystal was relaxed beforehand in r²SCAN+rVV10 in VASP. The learned potential PET-MAD ranked its faces and endings, and with D3 chose the arrangement, and but for magnetic metals and some other magnets set the film's thinning and inner displacements and each slab's far face, which DFT holds as they are. r²SCAN+rVV10 in our DFT code (PAW, 480 eV, dipole correction) relaxed up to 6 Å on each side of the interface, and the same atoms of each slab alone, for up to three pairs of endings. The values are those of the pair with the highest work of separation less the cost of its two cuts, which is the potential's less what the bare slabs gain in DFT. Band edges are those of the unstrained bulk crystals in HSE06, plus any spin–orbit shift from r²SCAN in VASP, lined up by the atoms' potentials in each slab's middle, and followed to the interface along any field there.", "check_against_measurements": {"summary": "The valence offsets were compared with published measurements on 103 pairs, whatever face was measured, and the conduction offsets on 40, many of them derived from measured gaps. They were 0.91 and 0.93 eV off (root mean square). Half of the valence offsets were within 0.38 eV, but 19 missed by over 1 eV, and the worst by 3.9 eV. Sorted afterwards, those with a face that is said to be made neutral by a partly filled plane, or with a warning of a field, did no better than predicting no change, and those with a gap of over 6 eV were about 1.2 eV off. The work and the dipole are unchecked. About a fifth of the library was added after this comparison: most of its magnets, ordered alloys and semimetals, every crystal of over 24 atoms, and those with Pr, Nd or a noble gas.", "properties": {"valence offset": {"bar": "missed, with a mean error in a change of 0.92 eV, against a bar of 0.35 and 1.76 for predicting no change", "least_change_taken_as_resolved": "0.95 eV"}, "conduction offset": {"bar": "missed, with a mean error in a change of 0.70 eV, against a bar of 0.35 and 1.42 for predicting no change", "least_change_taken_as_resolved": "0.95 eV"}}}, "known_limit": "Our DFT code often warns that a k-mesh, which is shifted off Γ, lacks the crystal's symmetry. For 107 bulk crystals with that warning, the HSE06 gaps were within 0.1 eV of VASP's. Its effect on the slabs is untested.", "warnings": ["Spin–orbit coupling may close or invert GeTe's gap, which these edges don't allow for, so they may be out by a few tenths of an eV.", "Nothing tests how far the two crystals would react in time, or whether this interface could be grown. Other faces, endings or oxygen contents can give very different values."], "substrate": {"formula": "K2Te", "space_group": "Fm-3m", "lattice_lengths_A": [8.131, 8.131, 8.131], "face": "(111)", "cells_in_the_ending": 1, "outer_planes_before_relaxing": "K, Te at 1.2 Å, K at 2.3 Å", "on_the_relaxed_bare_face": "each element's outermost atom lies at a depth of 0.0 Å for K and 1.1 Å for Te", "hse06_gap_eV": 2.78, "r2scan_rvv10_gap_without_spin_orbit_coupling_eV": 2.53, "spin_orbit_coupling_included": true, "bare_ionisation_energy_eV": 3.88, "bare_electron_affinity_eV": 1.1}, "film": {"formula": "GeTe", "space_group": "Fm-3m", "lattice_lengths_A": [5.945, 5.945, 5.945], "face": "(100)", "cells_in_the_ending": 1, "outer_planes_before_relaxing": "GeTe, GeTe at 3.0 Å", "on_the_relaxed_bare_face": "each element's outermost atom lies at a depth of 0.0 Å for Te and 0.2 Å for Ge", "note": "The lattice lengths are the unstrained crystal's, and the bare levels the strained film's.", "hse06_gap_eV": 0.28, "r2scan_rvv10_gap_without_spin_orbit_coupling_eV": 0.12, "spin_orbit_coupling_included": true, "bare_ionisation_energy_eV": 4.27, "bare_electron_affinity_eV": 3.99}, "fit": "5 cells of GeTe(100) on 3 of K₂Te(111), with [001] along [10-1], in 85.9 Å² and 116 atoms; the film is strained by +0.5% and −3.3% in the plane and +0.6% along its normal", "values": {"valence_offset_eV": 0.68, "conduction_offset_eV": -1.82, "work_of_separation_J_per_m2": 0.28, "shortest_distance_across_A": 3.45, "interface_dipole_eV": 1.07, "alignment": "straddling (type I), with the lower conduction edge in GeTe and the higher valence edge in GeTe"}, "standard_errors": {}, "definitions": {"valence_offset_eV": "The film's valence edge less the substrate's.", "conduction_offset_eV": "The film's conduction edge less the substrate's.", "work_of_separation_J_per_m2": "The energy to part the interface into two relaxed slabs, with the film still strained.", "shortest_distance_across_A": "The shortest distance between an atom of the substrate and one of the film.", "interface_dipole_eV": "How far joining raises the film's levels against the substrate's, from where a common vacuum level puts them."}, "search": ["the learned potential PET-MAD, with D3's dispersion, relaxed 32 placings, and has a work of separation of 0.31 J/m² for this one", "K₂Te ends, before relaxing and in one cell of its face, in K, Te at 1.2 Å, K at 2.3 Å", "GeTe ends, before relaxing and in one cell of its face, in GeTe, GeTe at 3.0 Å"], "other_endings": [], "bonding": "shortest distance across 3.45 Å (Te–K, the film's atom first); contacts within 1.17 times their covalent radii and 0.7 Å of both atoms' shortest: Te–K 5.8 per nm² at 3.45–3.84 Å, Ge–K 3.5 per nm² at 3.55–3.63 Å", "structure": {"cell_A": [[5.75, 0.0, 0.0], [-2.875, 14.938, 0.0], [0.0, 0.0, 53.76]], "symbols": "K Te K K Te K K Te K K Te K K Te K K Te K K Te K K Te K K Te K K Te K K Te K K Te K Ge Te Ge Te Ge Te Ge Te Ge Te Ge Te Ge Te Ge Te Ge Te Ge Te Ge Te Ge Te Ge Te Ge Te Ge Te Ge Te Ge Te Ge Te Ge Te Ge Te Ge Te Ge Te Ge Te Ge Te Ge Te Ge Te Ge Te Ge Te Ge Te Ge Te Ge Te Ge Te Ge Te Ge Te Ge Te Ge Te Ge Te Ge Te Ge Te Ge Te", "substrate_atoms": 36, "positions_from_the_learned_potential_A": [[-0.0, 3.32, 6.78], [0.0, 0.0, 7.88], [2.88, 1.67, 9.1], [0.0, 0.0, 11.43], [2.87, 1.66, 12.6], [0.0, 3.32, 13.78], [2.87, 1.66, 16.12], [0.0, 3.32, 17.3], [0.0, 0.0, 18.47], [0.06, 3.33, 20.84], [5.72, 0.01, 21.91], [2.84, 1.67, 23.03], [2.87, 8.3, 6.78], [2.87, 4.98, 7.88], [0.01, 6.65, 9.1], [2.87, 4.98, 11.43], [0.0, 6.64, 12.6], [2.87, 8.3, 13.78], [0.0, 6.64, 16.12], [2.87, 8.3, 17.3], [2.87, 4.98, 18.47], [2.9, 8.31, 20.88], [2.97, 4.98, 21.94], [0.12, 6.6, 23.11], [-0.0, 13.28, 6.78], [0.0, 9.96, 7.88], [2.88, 11.63, 9.1], [-0.0, 9.96, 11.43], [2.87, 11.62, 12.6], [0.0, 13.28, 13.78], [2.87, 11.62, 16.12], [0.0, 13.28, 17.3], [-0.0, 9.96, 18.47], [-0.02, 13.28, 20.85], [-0.0, 9.97, 21.95], [2.86, 11.67, 23.11], [-1.5, 13.65, 46.78], [1.45, 13.38, 46.98], [1.39, 13.56, 44.12], [-1.43, 13.4, 44.01], [-1.45, 13.49, 41.0], [1.42, 13.49, 41.0], [1.42, 13.49, 38.01], [-1.45, 13.49, 38.01], [-1.45, 13.49, 35.02], [1.42, 13.49, 35.02], [1.42, 13.49, 32.03], [-1.45, 13.49, 32.03], [-1.46, 13.54, 28.94], [1.48, 13.4, 29.02], [1.44, 13.64, 26.24], [-1.32, 13.37, 26.05], [1.37, 4.68, 46.78], [4.32, 4.42, 46.98], [4.27, 4.6, 44.12], [1.45, 4.44, 44.01], [1.42, 4.52, 41.0], [4.29, 4.52, 41.0], [4.29, 4.52, 38.01], [1.42, 4.52, 38.01], [1.42, 4.52, 35.02], [4.29, 4.52, 35.02], [4.29, 4.52, 32.03], [1.42, 4.52, 32.03], [1.33, 4.58, 28.92], [4.27, 4.45, 29.02], [4.12, 4.66, 26.2], [1.37, 4.39, 26.06], [4.25, 1.7, 46.78], [1.45, 1.43, 46.98], [1.39, 1.61, 44.12], [4.32, 1.45, 44.01], [4.29, 1.54, 41.0], [1.42, 1.54, 41.0], [1.42, 1.54, 38.01], [4.29, 1.54, 38.01], [4.29, 1.54, 35.02], [1.42, 1.54, 35.02], [1.42, 1.54, 32.03], [4.29, 1.54, 32.03], [4.24, 1.62, 29.0], [1.45, 1.44, 29.03], [1.32, 1.64, 26.27], [4.37, 1.42, 26.14], [1.37, 10.66, 46.78], [-1.43, 10.4, 46.98], [-1.48, 10.58, 44.12], [1.45, 10.42, 44.01], [1.42, 10.5, 41.0], [-1.45, 10.5, 41.0], [-1.45, 10.5, 38.01], [1.42, 10.5, 38.01], [1.42, 10.5, 35.02], [-1.45, 10.5, 35.02], [-1.45, 10.5, 32.03], [1.42, 10.5, 32.03], [1.48, 10.58, 28.97], [-1.43, 10.41, 29.03], [-1.3, 10.61, 26.24], [1.42, 10.37, 26.12], [4.25, 7.67, 46.78], [1.45, 7.41, 46.98], [1.39, 7.59, 44.12], [-1.43, 7.43, 44.01], [4.29, 7.51, 41.0], [1.42, 7.51, 41.0], [1.42, 7.51, 38.01], [4.29, 7.51, 38.01], [4.29, 7.51, 35.02], [1.42, 7.51, 35.02], [1.42, 7.51, 32.03], [4.29, 7.51, 32.03], [-1.46, 7.58, 28.98], [1.38, 7.42, 29.02], [1.44, 7.66, 26.28], [4.17, 7.41, 26.1]], "relaxed_positions_A": [[-0.0, 3.32, 6.78], [0.0, 0.0, 7.88], [2.88, 1.67, 9.1], [0.0, 0.0, 11.43], [2.87, 1.66, 12.6], [0.0, 3.32, 13.78], [2.87, 1.66, 16.12], [0.0, 3.32, 17.3], [0.0, 0.0, 18.47], [0.06, 3.32, 20.83], [5.7, 0.01, 21.98], [2.83, 1.65, 23.01], [2.87, 8.3, 6.78], [2.87, 4.98, 7.88], [0.01, 6.65, 9.1], [2.87, 4.98, 11.43], [0.0, 6.64, 12.6], [2.87, 8.3, 13.78], [0.0, 6.64, 16.12], [2.87, 8.3, 17.3], [2.87, 4.98, 18.47], [2.89, 8.31, 20.87], [3.01, 4.98, 22.05], [0.13, 6.61, 23.1], [-0.0, 13.28, 6.78], [0.0, 9.96, 7.88], [2.88, 11.63, 9.1], [0.0, 9.96, 11.43], [2.87, 11.62, 12.6], [0.0, 13.28, 13.78], [2.87, 11.62, 16.12], [0.0, 13.28, 17.3], [0.0, 9.96, 18.47], [-0.04, 13.27, 20.83], [-0.04, 9.97, 22.06], [2.83, 11.68, 23.1], [-1.5, 13.57, 46.74], [1.45, 13.31, 46.94], [1.39, 13.49, 44.07], [-1.43, 13.33, 43.96], [-1.46, 13.41, 40.96], [1.42, 13.41, 40.96], [1.42, 13.41, 37.97], [-1.46, 13.41, 37.97], [-1.46, 13.41, 34.98], [1.42, 13.41, 34.98], [1.42, 13.41, 31.99], [-1.46, 13.41, 31.99], [-1.42, 13.54, 28.86], [1.49, 13.39, 28.96], [1.47, 13.65, 26.16], [-1.33, 13.39, 25.99], [1.37, 4.61, 46.74], [4.32, 4.34, 46.94], [4.27, 4.52, 44.07], [1.44, 4.36, 43.96], [1.42, 4.45, 40.96], [4.29, 4.45, 40.96], [4.29, 4.45, 37.97], [1.42, 4.45, 37.97], [1.42, 4.45, 34.98], [4.29, 4.45, 34.98], [4.29, 4.45, 31.99], [1.42, 4.45, 31.99], [1.32, 4.59, 28.85], [4.23, 4.44, 28.94], [4.09, 4.67, 26.07], [1.32, 4.4, 26.01], [4.25, 1.62, 46.74], [1.45, 1.36, 46.94], [1.39, 1.54, 44.07], [4.32, 1.38, 43.96], [4.29, 1.46, 40.96], [1.42, 1.46, 40.96], [1.42, 1.46, 37.97], [4.29, 1.46, 37.97], [4.29, 1.46, 34.98], [1.42, 1.46, 34.98], [1.42, 1.46, 31.99], [4.29, 1.46, 31.99], [4.24, 1.65, 28.94], [1.43, 1.42, 28.98], [1.3, 1.65, 26.22], [4.33, 1.44, 26.11], [1.37, 10.58, 46.74], [-1.43, 10.32, 46.94], [-1.48, 10.5, 44.07], [1.44, 10.34, 43.96], [1.42, 10.42, 40.96], [-1.46, 10.42, 40.96], [-1.46, 10.42, 37.97], [1.42, 10.42, 37.97], [1.42, 10.42, 34.98], [-1.46, 10.42, 34.98], [-1.46, 10.42, 31.99], [1.42, 10.42, 31.99], [1.51, 10.59, 28.91], [-1.41, 10.4, 28.96], [-1.26, 10.61, 26.14], [1.47, 10.38, 26.09], [4.25, 7.59, 46.74], [1.45, 7.33, 46.94], [1.39, 7.51, 44.07], [-1.43, 7.35, 43.96], [4.29, 7.44, 40.96], [1.42, 7.44, 40.96], [1.42, 7.44, 37.97], [4.29, 7.44, 37.97], [4.29, 7.44, 34.98], [1.42, 7.44, 34.98], [1.42, 7.44, 31.99], [4.29, 7.44, 31.99], [-1.45, 7.59, 28.91], [1.38, 7.4, 28.98], [1.45, 7.66, 26.23], [4.19, 7.43, 26.05]], "largest_force_eV_per_A": 0.038}, "run_times": ["structure search with the learned potential PET-MAD and D3 (116 atoms): 136 s on 16 vCPUs (AMD EPYC).", "r²SCAN+rVV10 potentials and edges of a bulk crystal in our DFT code, 2 runs (2 to 3 atoms): 3 to 7 s each on 16 vCPUs (AMD EPYC).", "HSE06 band edges of a bulk crystal in our DFT code, 2 runs (2 to 3 atoms): 5 to 6 s each on 16 vCPUs (AMD EPYC).", "r²SCAN+rVV10 relaxation of a slab in our DFT code, 3 runs (36 to 116 atoms): 63 to 716 s each on 16 vCPUs (AMD EPYC, Intel Xeon).", "r²SCAN+rVV10 single point of a slab in our DFT code, 3 runs (36 to 116 atoms): 35 to 271 s each on 16 vCPUs (Intel Xeon)."]}